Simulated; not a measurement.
{"series": "The cleavage of fcc Cu, with S on Cu sites, 1 in 4 cells", "what_changes": "the plane", "about": "These values are gathered from the members' own records, and the series may have further members that aren't given here. A pair of members is compared in the methods that have both. The methods disagree on it if two put it in opposite orders, each by more than any stated margin, and it's otherwise too close to tell if one is within that margin. Signs are counted likewise. A percentage is null where the mean size is within the margin. Agreement between methods doesn't show that they're right.", "quantities": [{"quantity": "the change in the relaxed work of separation, in eV for each guest", "methods_and_checks": ["The work of separation is the energy to part the crystal at a cut, per unit area, and so is the sum of the two new faces' energies. The rigid one moves the two sides apart with no atom relaxed, and the traction is its slope with the opening. The relaxed work's change for each guest is the guest's energy on the new face less that in the crystal, which is the segregation energy in Rice and Wang's theory of embrittlement. A negative one weakens the crystal. The number of guests is fixed, as in a fast fracture, and every cell is neutral. r²SCAN relaxed a member in VASP 6.6.1 (a patched build), and any other functional is a single point on its structures, strained to its own lattice but for HSE06 and r²SCAN+rVV10. On the cases calculated so far, the main method missed its check against published measurements, most of them taken from abstracts or at second hand: against solutes' measured enthalpies of segregation to elements' surfaces, the sign was right in 63 of 69. The size was off by 85% (0.33 eV) at the median of 30, and typically 1.7 times the measured one, and the order was right in 87% of the pairs whose measurements differ by over 30%."], "members": [{"member": "(1 1 1)", "r2SCAN": -1.5, "PBEsol": -1.33, "RPBE": -1.21, "r2SCAN+rVV10": -1.51}, {"member": "(1 0 0)", "r2SCAN": -1.45, "PBEsol": -1.31, "RPBE": -1.19, "r2SCAN+rVV10": -1.49}], "agreement": {"margin": 0.03, "all methods": {"on_each_member's_sign": {"agree": 2, "disagree": 0}, "on_each_pair's_order": {"agree": 0, "disagree": 0, "too_close_to_tell": 1}}, "PBEsol against r2SCAN": {"on_each_member's_sign": {"agree": 2, "disagree": 0}, "on_each_pair's_order": {"agree": 0, "disagree": 0, "too_close_to_tell": 1}, "mean_difference": 0.155, "mean_absolute_difference_as_percent_of_the_mean_size": 10.5, "mean_absolute_difference_in_changes_between_members_as_percent_of_their_mean_size": 60.0}, "RPBE against r2SCAN": {"on_each_member's_sign": {"agree": 2, "disagree": 0}, "on_each_pair's_order": {"agree": 0, "disagree": 0, "too_close_to_tell": 1}, "mean_difference": 0.275, "mean_absolute_difference_as_percent_of_the_mean_size": 18.6, "mean_absolute_difference_in_changes_between_members_as_percent_of_their_mean_size": 60.0}, "r2SCAN+rVV10 against r2SCAN": {"on_each_member's_sign": {"agree": 2, "disagree": 0}, "on_each_pair's_order": {"agree": 0, "disagree": 0, "too_close_to_tell": 1}, "mean_difference": -0.025, "mean_absolute_difference_as_percent_of_the_mean_size": 1.7, "mean_absolute_difference_in_changes_between_members_as_percent_of_their_mean_size": 60.0}}}, {"quantity": "the change in the peak of the rigid traction, in per cent", "methods_and_checks": ["The work of separation is the energy to part the crystal at a cut, per unit area, and so is the sum of the two new faces' energies. The rigid one moves the two sides apart with no atom relaxed, and the traction is its slope with the opening. The relaxed work's change for each guest is the guest's energy on the new face less that in the crystal, which is the segregation energy in Rice and Wang's theory of embrittlement. A negative one weakens the crystal. The number of guests is fixed, as in a fast fracture, and every cell is neutral. r²SCAN relaxed a member in VASP 6.6.1 (a patched build), and any other functional is a single point on its structures, strained to its own lattice but for HSE06 and r²SCAN+rVV10. On the cases calculated so far, the main method missed its check against published measurements, most of them taken from abstracts or at second hand: against solutes' measured enthalpies of segregation to elements' surfaces, the sign was right in 63 of 69. The size was off by 85% (0.33 eV) at the median of 30, and typically 1.7 times the measured one, and the order was right in 87% of the pairs whose measurements differ by over 30%."], "members": [{"member": "(1 1 1)", "r2SCAN": -32.2, "PBEsol": -26.2, "RPBE": -29.9, "r2SCAN+rVV10": -29.9}, {"member": "(1 0 0)", "r2SCAN": -26.8, "PBEsol": -22.3, "RPBE": -25.4, "r2SCAN+rVV10": -24.9}], "agreement": {"margin": 1.0, "all methods": {"on_each_member's_sign": {"agree": 2, "disagree": 0}, "on_each_pair's_order": {"agree": 1, "disagree": 0}}, "PBEsol against r2SCAN": {"on_each_member's_sign": {"agree": 2, "disagree": 0}, "on_each_pair's_order": {"agree": 1, "disagree": 0}, "mean_difference": 5.25, "mean_absolute_difference_as_percent_of_the_mean_size": 17.8, "mean_absolute_difference_in_changes_between_members_as_percent_of_their_mean_size": 27.8}, "RPBE against r2SCAN": {"on_each_member's_sign": {"agree": 2, "disagree": 0}, "on_each_pair's_order": {"agree": 1, "disagree": 0}, "mean_difference": 1.85, "mean_absolute_difference_as_percent_of_the_mean_size": 6.3, "mean_absolute_difference_in_changes_between_members_as_percent_of_their_mean_size": 16.7}, "r2SCAN+rVV10 against r2SCAN": {"on_each_member's_sign": {"agree": 2, "disagree": 0}, "on_each_pair's_order": {"agree": 1, "disagree": 0}, "mean_difference": 2.1, "mean_absolute_difference_as_percent_of_the_mean_size": 7.1, "mean_absolute_difference_in_changes_between_members_as_percent_of_their_mean_size": 7.4}}}]}